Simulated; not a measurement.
{"formula": "RaAl2S4", "space_group": "Cccm", "property": "orbital make-up of the electronic states", "method": {"name": "r²SCAN+rVV10, with Löwdin's projections of the states", "program": "our DFT code", "known_error": "In our tests on 61 crystals, our DFT code and VASP agreed within 0.05 eV on a centre and 1 point on a share nine times in ten, but another choice of orbitals often changes a share by 10 to 60% of itself, and typically moves a centre by 0.1 eV, or by 0.3 for an early metal's d and 0.7 for a metal's p."}, "notes": ["Our DFT code projects the states on free atoms' orbitals, made orthogonal by Löwdin's method, and our own script averages over energy, so counts and shares are approximate.", "A shell's centre is the mean energy of the middle 80% of its filled states, over all its element's atoms, and its marks are the means around their 10% and 90% points. Its count includes its share of the bonds, so a formally empty shell has one too.", "Energies are from the valence-band top, and states are counted down to −17 eV. A shell may have gaps between its marks, so its centre is a mean and needn't be a level. Weight in a distant band can pull a mark far out, and the centre too.", "The shares of the highest filled and the lowest empty state are means over any states that are degenerate with them. Those within 0.3 eV can differ, since a flatter band nearby can outweigh that state.", "The rest of the states lies in shells that aren't named, such as most elements' outer s, or in no orbital, as between the atoms. Most metals' empty p shells aren't projected on, so their neighbours' counts and shares take in part of that weight.", "The empty d shell of Ra is projected on for the shares, and not for the counts.", "The d shell of Ra is wide enough to take in part of the neighbours' states, so its weight in the filled states can be too high.", "The values leave out spin–orbit coupling.", "The remaining notes are on the crystal's structure and ground state.", "Nearly all the compounds of Ra from which the hull is built are copies of like elements' compounds, so a missing competing phase is likelier than usual.", "The gap in r²SCAN+rVV10 is typically 20 to 30% too narrow, by our tests."], "structure": {"cell": {"a": 5.906, "b": 11.182, "c": 11.238}, "sites": [["Ra", "4a", 0, 0, 0.25], ["Al", "8l", 0.0006, 0.2573, 0], ["S", "8k", 0.25, 0.25, 0.1525], ["S", "8l", 0.2395, 0.9028, 0]], "relaxed_in": "r²SCAN+rVV10", "starting_structure": "a guess, made by putting other elements into another crystal's structure, with its cell estimated from like compounds, by learned potentials and a fit to DFT's volumes"}, "values": {"filled_shells": {"Al 3p": {"electrons_per_atom": 1.6, "centre_eV": null, "lower_mark_eV": null, "upper_mark_eV": -1.3}, "S 3p": {"electrons_per_atom": 4.9, "centre_eV": -1.52, "lower_mark_eV": -3.8, "upper_mark_eV": -0.3}}, "shares_within_0.3_eV_of_the_valence_band_top_percent": {"S 3p": 94, "Ra 6d": 2, "the rest": 3}, "shares_within_0.3_eV_of_the_conduction_band_bottom_percent": {"Ra 6d": 59, "Al 3p": 3, "S 3p": 3, "the rest": 35}, "shares_of_the_highest_filled_state_percent": {"S 3p": 97, "the rest": 3}, "shares_of_the_lowest_empty_state_percent": {"Ra 6d": 77, "Al 3p": 3, "the rest": 20}}, "ground_state": {"method": "r²SCAN+rVV10", "program": "our DFT code", "energy_above_hull_meV_per_atom": 0, "magnetic_order": "none"}, "notes_on_the_results": {"notes": ["Part of Al 3p lies far down, among the s bands, which pull its lower mark down to −12.0 eV, and can pull its centre too, which comes out at −5.87 eV, so neither is given as a value."]}, "run_times": {"this_property": ["Our DFT code, r²SCAN+rVV10 single point with density of states, 2 runs (14 atoms, 75 k-points, 605-point k-mesh for the density of states): 42 to 50 s each on 16 vCPUs (Intel Xeon).", "Of these, the runs added for the analysis of the shells (methods run: r²SCAN+rVV10) used 13 vCPU-minutes.", "Of these, the runs added for the analysis of the band edges (methods run: r²SCAN+rVV10) used 11 vCPU-minutes.", "A calculation may also rest on runs that weren't added for it."]}}